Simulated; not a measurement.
{"material": "Fm-3m Cu(111) on R3c Ag₃AsS₃(11-20)", "family": "metals on semiconductors and insulators", "design": {"substrate": "Ag3AsS3", "film": "Cu", "fit": 1}, "method": "One abrupt interface between two stoichiometric slabs in vacuum, at 0 K, with the film strained to the substrate. Indices are on the axes of each space group's standard setting. Each crystal was relaxed beforehand in r²SCAN+rVV10 in VASP. The learned potential PET-MAD ranked its faces and endings, and with D3 chose the arrangement, and but for magnetic metals and some other magnets set the film's thinning and inner displacements and each slab's far face, which DFT holds as they are. r²SCAN+rVV10 in our DFT code (PAW, 480 eV, dipole correction) relaxed up to 6 Å on each side of the interface, and the same atoms of each slab alone, for up to three pairs of endings. The values are those of the pair with the highest work of separation less the cost of its two cuts, which is the potential's less what the bare slabs gain in DFT. Band edges are those of the unstrained bulk crystals in HSE06, plus any spin–orbit shift from r²SCAN in VASP, lined up by the atoms' potentials in each slab's middle, and followed to the interface along any field there.", "check_against_measurements": {"summary": "The barriers were compared with published measurements on 249 pairs, whatever face was measured and with a pair's two barriers related by its measured gap, and were 0.45 eV off for electrons and 0.53 for holes (root mean square), with the largest misses on wide gaps. Their differences between two substrates under one metal beat predicting none, though for electrons only narrowly without the gaps of over 5 eV, but those between two metals on one substrate didn't: they were 0.44 eV off against 0.38, though 70% of those measured at 0.2 eV or more had the right sign. The works were compared with those of 62 pairs, mostly from liquid drops on ceramics or glass and then raised by 28% (the median by which the solid metals' calculated surface energies exceed their liquids' measured surface tensions), and were 0.76 J/m² too high on average, most of all on nitrides, SiC and diamond, and their differences were worse than predicting none (1.04 against 0.54 J/m²). The dipole is unchecked. Where two metals' barriers were calculated to differ by 0.65 eV or more, the measured difference was typically a third of that, so a ranking of metals is the calculation's, and may not hold in real contacts. The 25 electron barriers that were calculated at 0.6 eV or less, with 1.5 eV or more for holes, were 0.5 eV too low on average. About a fifth of the library was added after this comparison: most of its magnets, ordered alloys and semimetals, every crystal of over 24 atoms, and those with Pr, Nd or a noble gas. Eleven electron barriers with those metals, seven of them Cr's, were then 0.77 eV off, or 0.43 without Cr on BN, which was 2.2 eV too low. Three more were stopped unfinished.", "properties": {"electron barrier": {"bar": "missed, with an error in a change of substrate of 0.63 eV, against a bar of 0.40 and 1.31 for predicting no change", "least_change_taken_as_resolved": "0.65 eV"}, "hole barrier": {"bar": "missed, with an error in a change of substrate of 0.80 eV, against a bar of 0.40 and 1.71 for predicting no change", "least_change_taken_as_resolved": "0.8 eV"}}, "failed": {"a barrier's change between two metals on one substrate": "an error of 0.44 eV, against a bar of 0.40 and 0.38 for predicting no change", "work of separation": "an error in a change of 1.04 J/m², against a bar of 0.45 and 0.54 for predicting no change"}}, "warnings": ["Nothing tests how far the two crystals would react in time, or whether this interface could be grown. Other faces, endings or oxygen contents can give very different values."], "caution": "Some of these results are doubtful; see the notes after them.", "substrate": {"formula": "Ag3AsS3", "space_group": "R3c", "lattice_lengths_A": [10.714, 10.714, 8.835], "face": "(11-20)", "cells_in_the_ending": 1, "outer_planes_before_relaxing": "Ag, AgS₂ at 0.7 Å, Ag at 1.4 Å, As₂S₂ at 2.5 Å", "on_the_relaxed_bare_face": "each element's outermost atom lies at a depth of 0.0 Å for S, 0.6 Å for Ag and 1.8 Å for As", "hse06_gap_eV": 1.78, "r2scan_rvv10_gap_without_spin_orbit_coupling_eV": 1.21, "spin_orbit_coupling_included": true, "bare_ionisation_energy_eV": 5.5, "bare_electron_affinity_eV": 3.72}, "film": {"formula": "Cu", "space_group": "Fm-3m", "lattice_lengths_A": [3.569, 3.569, 3.569], "face": "(111)", "cells_in_the_ending": 1, "outer_planes_before_relaxing": "Cu, Cu at 2.1 Å", "note": "The lattice lengths are the unstrained crystal's, and the bare levels the strained film's.", "bare_work_function_eV": 4.97}, "fit": "10 cells of Cu(111) on 1 of Ag₃AsS₃(11-20), with [21-3] along [1-10-1], in 54.7 Å² and 130 atoms; the film is strained by +2.7% and −3.5% in the plane and +0.4% along its normal", "values": {"electron_barrier_eV": 0.86, "hole_barrier_eV": 0.92, "work_of_separation_J_per_m2": 1.47, "shortest_distance_across_A": 2.31, "interface_dipole_eV": 0.39}, "standard_errors": {}, "definitions": {"electron_barrier_eV": "The substrate's conduction edge less the Fermi level.", "hole_barrier_eV": "The Fermi level less the substrate's valence edge.", "work_of_separation_J_per_m2": "The energy to part the interface into two relaxed slabs, with the film still strained.", "shortest_distance_across_A": "The shortest distance between an atom of the substrate and one of the film.", "interface_dipole_eV": "How far joining raises the film's levels against the substrate's, from where a common vacuum level puts them."}, "search": ["the learned potential PET-MAD, with D3's dispersion, relaxed 32 placings, and has a work of separation of 1.66 J/m² for this one", "Ag₃AsS₃ ends, before relaxing and in one cell of its face, in Ag, AgS₂ at 0.7 Å, Ag at 1.4 Å, As₂S₂ at 2.5 Å"], "other_endings": [], "bonding": "shortest distance across 2.31 Å (Cu–S, the film's atom first); contacts within 1.17 times their covalent radii and 0.7 Å of both atoms' shortest: Cu–S 11.0 per nm² at 2.31–2.54 Å, Cu–Ag 16.5 per nm² at 2.50–2.82 Å", "structure": {"cell_A": [[6.851, 0.0, 0.0], [-3.053, 7.977, 0.0], [0.0, 0.0, 51.2]], "symbols": "Ag Ag S S Ag S As As S Ag S S Ag Ag Ag Ag S S Ag S As As S Ag S S Ag Ag Ag Ag S S Ag S As As S Ag S S Ag Ag Ag Ag S S Ag S As As S Ag S S Ag Ag Ag Ag S S Ag S As As S Ag S S Ag Ag Cu Cu Cu Cu Cu Cu Cu Cu Cu Cu Cu Cu Cu Cu Cu Cu Cu Cu Cu Cu Cu Cu Cu Cu Cu Cu Cu Cu Cu Cu Cu Cu Cu Cu Cu Cu Cu Cu Cu Cu Cu Cu Cu Cu Cu Cu Cu Cu Cu Cu Cu Cu Cu Cu Cu Cu Cu Cu Cu Cu", "substrate_atoms": 70, "positions_from_the_learned_potential_A": [[-1.06, 2.79, 7.39], [-0.7, 5.55, 7.58], [5.82, 0.23, 7.29], [1.02, 4.06, 6.81], [0.68, 7.84, 8.53], [3.59, 2.91, 8.73], [0.3, 0.8, 9.0], [2.19, 4.74, 8.63], [-1.45, 6.93, 9.35], [-1.38, 3.8, 10.12], [5.69, 0.38, 10.71], [1.02, 4.21, 10.57], [3.12, 1.81, 10.89], [0.36, 6.39, 11.49], [3.53, 6.38, 11.9], [-0.12, 1.6, 12.51], [4.47, 4.24, 12.56], [2.37, 0.35, 12.69], [2.18, 3.76, 13.28], [2.11, 7.0, 14.22], [-1.1, 4.87, 14.35], [3.85, 0.89, 14.35], [0.21, 3.01, 14.47], [-2.77, 7.75, 15.41], [4.27, 4.34, 16.01], [2.57, 0.26, 16.13], [1.77, 5.59, 16.19], [1.64, 2.39, 16.8], [5.06, 2.39, 17.25], [-1.65, 5.59, 17.87], [5.99, 0.26, 17.92], [0.84, 4.34, 18.05], [0.66, 7.75, 18.64], [3.63, 3.01, 19.58], [0.42, 0.89, 19.71], [2.32, 4.87, 19.71], [-1.32, 7.0, 19.83], [-1.24, 3.76, 20.77], [5.8, 0.35, 21.36], [1.04, 4.24, 21.49], [3.3, 1.6, 21.55], [0.11, 6.38, 22.16], [3.53, 6.38, 22.61], [-0.12, 1.6, 23.22], [4.47, 4.24, 23.28], [2.37, 0.35, 23.4], [2.18, 3.76, 24.0], [2.11, 7.0, 24.94], [-1.1, 4.87, 25.06], [3.85, 0.89, 25.06], [0.21, 3.01, 25.19], [-2.77, 7.75, 26.13], [4.27, 4.34, 26.72], [2.57, 0.26, 26.85], [1.77, 5.59, 26.9], [1.64, 2.4, 27.59], [5.22, 2.46, 27.99], [-1.7, 5.74, 28.48], [6.13, 0.36, 28.76], [0.75, 4.37, 28.76], [0.72, 7.78, 29.17], [3.74, 3.47, 30.18], [0.65, 0.95, 30.51], [2.09, 4.99, 30.48], [-1.22, 6.97, 30.55], [4.98, 4.6, 32.02], [6.16, 0.5, 32.33], [0.78, 4.06, 32.25], [2.98, 2.06, 32.04], [0.79, 7.34, 32.03], [3.49, 4.64, 44.39], [2.48, 3.59, 42.36], [1.92, 4.93, 40.33], [3.33, 4.69, 38.28], [2.31, 3.64, 36.22], [1.76, 5.03, 34.12], [-0.93, 5.44, 44.39], [4.92, 4.39, 42.36], [4.35, 5.73, 40.33], [-1.09, 5.49, 38.28], [4.76, 4.45, 36.26], [4.18, 5.8, 34.24], [5.47, 3.04, 44.39], [4.46, 2.0, 42.36], [3.9, 3.34, 40.33], [5.32, 3.1, 38.29], [4.32, 2.06, 36.24], [3.78, 3.41, 34.21], [5.02, 0.65, 44.39], [0.95, 7.58, 42.36], [3.44, 0.95, 40.33], [4.86, 0.71, 38.29], [0.79, 7.63, 36.29], [3.28, 0.97, 34.29], [1.51, 6.23, 44.39], [0.5, 5.19, 42.36], [-0.07, 6.53, 40.33], [1.35, 6.28, 38.31], [0.35, 5.24, 36.27], [-0.28, 6.6, 34.28], [1.06, 3.84, 44.39], [0.04, 2.79, 42.36], [-0.52, 4.14, 40.33], [0.9, 3.89, 38.28], [-0.11, 2.85, 36.22], [-0.68, 4.23, 34.26], [0.6, 1.45, 44.39], [6.44, 0.4, 42.36], [5.88, 1.74, 40.33], [0.44, 1.5, 38.28], [6.28, 0.46, 36.24], [5.7, 1.84, 34.15], [3.94, 7.03, 44.39], [2.93, 5.99, 42.36], [2.37, 7.33, 40.33], [3.78, 7.08, 38.28], [2.75, 6.02, 36.23], [2.19, 7.38, 34.26], [3.04, 2.25, 44.39], [2.03, 1.2, 42.36], [1.46, 2.54, 40.33], [2.88, 2.3, 38.27], [1.83, 1.27, 36.22], [1.36, 2.61, 34.12], [-0.47, 7.83, 44.39], [-1.48, 6.78, 42.36], [1.01, 0.15, 40.33], [-0.64, 7.89, 38.28], [-1.67, 6.86, 36.25], [0.86, 0.22, 34.09]], "relaxed_positions_A": [[-1.06, 2.79, 7.39], [-0.7, 5.55, 7.58], [5.82, 0.23, 7.29], [1.02, 4.06, 6.81], [0.68, 7.84, 8.53], [3.59, 2.91, 8.73], [0.3, 0.8, 9.0], [2.19, 4.74, 8.63], [-1.45, 6.93, 9.35], [-1.38, 3.8, 10.12], [5.69, 0.38, 10.71], [1.02, 4.21, 10.57], [3.12, 1.81, 10.89], [0.36, 6.39, 11.49], [3.53, 6.38, 11.9], [-0.12, 1.6, 12.51], [4.47, 4.24, 12.56], [2.37, 0.35, 12.69], [2.18, 3.76, 13.28], [2.11, 7.0, 14.22], [-1.1, 4.87, 14.35], [3.85, 0.89, 14.35], [0.21, 3.01, 14.47], [-2.77, 7.75, 15.41], [4.27, 4.34, 16.01], [2.57, 0.26, 16.13], [1.77, 5.59, 16.19], [1.64, 2.39, 16.8], [5.06, 2.39, 17.25], [-1.65, 5.59, 17.87], [5.99, 0.26, 17.92], [0.84, 4.34, 18.05], [0.66, 7.75, 18.64], [3.63, 3.01, 19.58], [0.42, 0.89, 19.71], [2.32, 4.87, 19.71], [-1.32, 7.0, 19.83], [-1.24, 3.76, 20.77], [5.8, 0.35, 21.36], [1.04, 4.24, 21.49], [3.3, 1.6, 21.55], [0.11, 6.38, 22.16], [3.53, 6.38, 22.61], [-0.12, 1.6, 23.22], [4.47, 4.24, 23.28], [2.37, 0.35, 23.4], [2.18, 3.76, 24.0], [2.11, 7.0, 24.94], [-1.1, 4.87, 25.06], [3.85, 0.89, 25.06], [0.21, 3.01, 25.19], [-2.77, 7.75, 26.13], [4.27, 4.34, 26.72], [2.57, 0.26, 26.85], [1.77, 5.59, 26.9], [1.65, 2.4, 27.59], [5.2, 2.46, 27.99], [-1.7, 5.74, 28.47], [6.15, 0.37, 28.73], [0.75, 4.37, 28.74], [0.76, 7.81, 29.21], [3.75, 3.45, 30.16], [0.67, 0.99, 30.49], [2.12, 4.98, 30.45], [-1.21, 7.0, 30.5], [4.95, 4.58, 32.07], [6.18, 0.5, 32.31], [0.78, 4.11, 32.23], [3.04, 2.06, 32.08], [0.75, 7.33, 32.08], [3.51, 4.62, 44.44], [2.5, 3.57, 42.42], [1.94, 4.92, 40.38], [3.34, 4.66, 38.32], [2.3, 3.64, 36.25], [1.74, 5.03, 34.13], [-0.9, 5.42, 44.44], [4.94, 4.37, 42.42], [4.37, 5.71, 40.38], [-1.07, 5.48, 38.33], [4.75, 4.46, 36.3], [4.16, 5.81, 34.27], [5.49, 3.03, 44.44], [4.48, 1.98, 42.42], [3.92, 3.32, 40.38], [5.34, 3.08, 38.32], [4.32, 2.06, 36.27], [3.75, 3.43, 34.23], [5.04, 0.63, 44.44], [0.97, 7.56, 42.42], [3.46, 0.93, 40.38], [4.87, 0.68, 38.32], [0.78, 7.64, 36.33], [3.26, 0.98, 34.32], [1.53, 6.22, 44.44], [0.52, 5.17, 42.42], [-0.04, 6.51, 40.38], [1.36, 6.26, 38.35], [0.34, 5.24, 36.3], [-0.31, 6.6, 34.32], [1.08, 3.82, 44.44], [0.07, 2.78, 42.42], [-0.5, 4.12, 40.38], [0.91, 3.86, 38.32], [-0.11, 2.84, 36.22], [-0.7, 4.22, 34.29], [0.62, 1.43, 44.44], [6.46, 0.38, 42.42], [5.9, 1.73, 40.38], [0.45, 1.48, 38.32], [6.27, 0.46, 36.25], [5.67, 1.84, 34.14], [3.97, 7.01, 44.44], [2.96, 5.97, 42.42], [2.39, 7.31, 40.38], [3.78, 7.06, 38.32], [2.74, 6.02, 36.27], [2.17, 7.38, 34.29], [3.06, 2.23, 44.44], [2.05, 1.18, 42.42], [1.48, 2.52, 40.38], [2.89, 2.27, 38.31], [1.82, 1.27, 36.25], [1.33, 2.62, 34.1], [-0.45, 7.81, 44.44], [-1.46, 6.77, 42.42], [1.03, 0.13, 40.38], [-0.63, 7.87, 38.33], [-1.68, 6.87, 36.29], [0.84, 0.23, 34.09]], "largest_force_eV_per_A": 0.013}, "notes_on_the_results": {"known_limit": "Against measurements of liquid metals on crystals with a gap, this method's works of separation did worse than predicting no change. They are those of ideal, clean faces, and can be many times the measured ones, above all on diamond, SiC and nitrides. ", "warnings": ["The joined cell has rearranged, moving an atom of Ag in Ag₃AsS₃ by 1.4 Å, and another search could end elsewhere."]}, "run_times": ["structure search with the learned potential PET-MAD and D3 (130 atoms): 179 s on 16 vCPUs (Intel Xeon).", "r²SCAN+rVV10 potentials and edges of a bulk crystal in our DFT code (14 atoms): 33 s on 16 vCPUs (AMD EPYC).", "HSE06 band edges of a bulk crystal in our DFT code (14 atoms): 117 s on 16 vCPUs (AMD EPYC).", "r²SCAN+rVV10 relaxation of a slab in our DFT code, 3 runs (60 to 130 atoms): 72 to 509 s each on 16 vCPUs (AMD EPYC).", "r²SCAN+rVV10 single point of a slab in our DFT code, 3 runs (60 to 130 atoms): 116 to 393 s each on 16 vCPUs (AMD EPYC, Intel Xeon)."]}